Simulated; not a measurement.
{"formula": "Sr8RhSi2O14", "space_group": "C2", "property": "magnetic ground state among collinear orders", "method": {"name": "r²SCAN", "program": "dft", "known_error": "On insulators without a U in our tests, it told rightly whether a magnet has a net moment or is an antiferromagnet in 124 of 135, missed measured ordered moments by 0.4 μB on average, and gave an order to 9 of 22 that really have none. Its competing phases and elements may have used any of our builds. Put on one zero, their energies agreed within 0.13 meV per atom in nine of ten, but about one magnetic run in fifty ended in another state."}, "notes": ["The moments are spins alone, and a site's is that within a sphere whose radius is about 0.4 of its atom's shortest bond. That holds only a third to three quarters of a 4d or 5d ion's spin.", "A label such as O2 counts that element's sites, in the structure's order."], "caution": "Some of these results are doubtful; see the notes after them.", "structure": {"cell": {"a": 18.877, "b": 5.698, "c": 7.205, "beta": 110.23}, "sites": [["Sr", "4c", 0.0236, 0, 0.7987], ["Sr", "4c", 0.0908, 0.4817, 0.4563], ["Sr", "4c", 0.1654, 0.4992, 0.9897], ["Sr", "4c", 0.1849, 0.9949, 0.2896], ["Rh", "2a", 0, 0.501, 0], ["Si", "4c", 0.1737, 0.9726, 0.7063], ["O", "4c", 0.0386, 0.5042, 0.7549], ["O", "4c", 0.0775, 0.2596, 0.1345], ["O", "4c", 0.0773, 0.7383, 0.1336], ["O", "4c", 0.0908, 0.0212, 0.5383], ["O", "4c", 0.1742, 0.0292, 0.9283], ["O", "4c", 0.1965, 0.697, 0.6997], ["O", "4c", 0.2364, 0.1366, 0.6587]], "relaxed_in": "r²SCAN", "starting_structure": "a guess, made by putting other elements into another crystal's structure, and relaxing or resizing it with learned potentials"}, "values": {"magnetic_order": "antiferromagnetic", "kind_of_order_is_decided_in_this_method": true, "net_moment_μB_per_formula_unit": 0.0, "site_moments_μB": {"Rh": [0.53, -0.53], "O2": [0.06, -0.06], "O3": [0.07, -0.07]}, "list_of_orders": [{"order": "the ground state's order (spins opposed in all of the Rh–Rh pairs at 5.70 Å, none at 7.20 Å and half at 9.86 Å)", "energy_meV_per_magnetic_atom": -10.7}, {"order": "spins opposed in all of the Rh–Rh pairs at 5.70 Å, all at 7.20 Å and half at 9.86 Å", "energy_meV_per_magnetic_atom": -10.6}, {"order": "parallel spins", "energy_meV_per_magnetic_atom": 0}, {"order": "spins opposed in none of the Rh–Rh pairs at 5.70 Å, none at 7.20 Å and all at 9.86 Å", "energy_meV_per_magnetic_atom": 0.0}]}, "ground_state": {"method": "r²SCAN", "program": "dft", "energy_above_hull_meV_per_atom": 1}, "notes_on_the_results": {"notes": ["By their coarse meshes of k-points, the list's energies can be several meV off.", "Spins are opposed in all of the Rh–Rh pairs at 5.70 Å and in none at 7.20 Å. The spins form alternating (110) layers, 5.4 Å apart.", "This is the lowest state found from seven collinear starts. The list's distances and energies, per Rh, are from rougher runs with fewer k-points, on the structure relaxed from parallel spins. With the full k-points, and relaxed only where that promised a gain, this state lies 10.7 meV per Rh below parallel spins. Relaxing this order promised next to no gain, so its structure is the one to which the parallel start relaxed. The list leaves out further states, from +0.1 up.", "Holding a net 3 μB per Rh in place of 1 costs 1.9 eV with no atom moved, so that wasn't relaxed. Holding a net 5 μB per Rh in place of 1 costs 3.9 eV with no atom moved, so that wasn't relaxed.", "Without a U, the gap in r²SCAN of a compound with moments on an open d shell can be several times too narrow.", "The ground state leaves out spin–orbit coupling, which is strong on Rh, and can change or remove the moments, and with them the order and any gap."]}}